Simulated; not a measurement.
{"property": "segregation of a dopant, solute or vacancy to a planar fault", "host": "AlN", "host_structure": "wurtzite", "fault": "I2 stacking fault on (0 0 0 1)", "guest": "Te on a site of N, at a charge of +1", "series": ["Guests on sites of N at the I2 stacking fault on (0 0 0 1) in wurtzite AlN"], "definition": "A segregation energy is that of the cell with the guest at a site, less that with it at the reference, 12.2 Å from the fault's middle. A negative one means that the fault binds the guest. The cell has a uniform background of opposite charge, and no free carriers. The record is for this charge alone, which needn't be the stable one. The fault is polar: in r²SCAN an electron's potential energy steps by −0.576 eV across it, as the height rises towards the cation face. So a positive guest lies 0.576 eV higher anywhere above the fault, until free carriers screen the step. Its energies are shifted to count from the crystal on the other side, with the repeated cell's own field taken out. Every method takes r²SCAN's step, so they agree more than they otherwise would.", "method": "r²SCAN, with plane waves and PAW, in a fixed periodic cell of 240 sites, in which the faults lie 25 Å apart and the guest 10.8 Å from its images. The learned potential PET-MAD, which knows no charge, relaxed 24 starts, with the guest or its neighbours pushed off each site. r²SCAN relaxed every atom, from each ideal site and from a form off it, shaken and without symmetry. The plane waves faded out smoothly about a cutoff of 510 eV, with Gaussian smearing of 0.01 eV, and energies are taken to zero width. The k-mesh was 2×2×1, shifted off Γ. The DFT code's search for lower electronic states ran on each final structure, and included magnetic ones. HSE06 and PBEsol repeated the main sites as single points on r²SCAN's structures, at 480 and 480 eV. The structures were scaled by 1.002 for PBEsol, which brings the pure host to that functional's own volume. There is no spin–orbit coupling, and no vibration or temperature. Neighbours are listed out to 2.30 Å, or to 1.22 times the nearest one's distance if that is more.", "known_errors": "No segregation energy has been checked against a measurement. Wider or longer cells moved ten guests' energies by 0.003 eV (3%) on average, and at most by 0.019. A search with about three times the starts, and harder shakes, changed one of 32 cases drawn at random by over 0.01 eV: an interstitial H, by 0.08. None of those guests had a lone pair.", "segregation_energy_on_the_site_nearest_the_fault's_middle_eV": {"r2SCAN": -0.156, "HSE06": -0.171, "PBEsol": -0.121}, "agreement": "The methods agree on the sign. They span 0.05, or 33% of their mean size.", "sites": [{"height_ang": -0.31, "segregation_energy_eV": {"r2SCAN": -0.156, "HSE06": -0.171, "PBEsol": -0.121}, "r2SCAN": {"without_the_guest": {"stacking": "cubic", "neighbours_ang": "3 Al at 1.894, 1 Al at 1.909", "bader_charge_e": -2.49}, "neighbours_ang": "3 Al at 2.395, 1 Al at 2.478", "move_off_the_site_ang": 0.17, "bader_charge_e": -1.6, "gap_on_a_mesh_that_misses_the_band_edges_eV": 3.65}}, {"height_ang": 2.21, "segregation_energy_eV": {"r2SCAN": 0.503, "HSE06": 0.485, "PBEsol": 0.492}, "r2SCAN": {"without_the_guest": {"stacking": "cubic", "neighbours_ang": "3 Al at 1.894, 1 Al at 1.908", "bader_charge_e": -2.5}, "neighbours_ang": "3 Al at 2.394, 1 Al at 2.405", "move_off_the_site_ang": 0.07, "bader_charge_e": -1.62, "gap_on_a_mesh_that_misses_the_band_edges_eV": 3.98}}, {"height_ang": -2.81, "segregation_energy_eV": {"r2SCAN": -0.063}, "r2SCAN": {"without_the_guest": {"stacking": "hexagonal", "neighbours_ang": "3 Al at 1.890, 1 Al at 1.896", "bader_charge_e": -2.5}, "neighbours_ang": "3 Al at 2.394, 1 Al at 2.479", "move_off_the_site_ang": 0.14, "bader_charge_e": -1.6, "gap_on_a_mesh_that_misses_the_band_edges_eV": 3.78}}, {"height_ang": 4.71, "segregation_energy_eV": {"r2SCAN": 0.869}, "r2SCAN": {"without_the_guest": {"stacking": "hexagonal", "neighbours_ang": "3 Al at 1.890, 1 Al at 1.896", "bader_charge_e": -2.5}, "neighbours_ang": "3 Al at 2.393, 1 Al at 2.406", "move_off_the_site_ang": 0.05, "bader_charge_e": -1.62, "gap_on_a_mesh_that_misses_the_band_edges_eV": 4.34}}, {"height_ang": -10.29, "segregation_energy_eV": {"r2SCAN": -0.002}, "r2SCAN": {"without_the_guest": {"stacking": "hexagonal", "neighbours_ang": "3 Al at 1.890, 1 Al at 1.896", "bader_charge_e": -2.5}, "neighbours_ang": "3 Al at 2.399, 1 Al at 2.474", "move_off_the_site_ang": 0.16, "bader_charge_e": -1.61, "gap_on_a_mesh_that_misses_the_band_edges_eV": 4.44}}, {"height_ang": 12.18, "role": "the reference", "stands_at_eV": 0.576, "r2SCAN": {"without_the_guest": {"stacking": "hexagonal", "neighbours_ang": "3 Al at 1.890, 1 Al at 1.896", "bader_charge_e": -2.5}, "neighbours_ang": "3 Al at 2.399, 1 Al at 2.474", "move_off_the_site_ang": 0.16, "bader_charge_e": -1.61, "gap_on_a_mesh_that_misses_the_band_edges_eV": 4.5}}], "clean_fault_r2SCAN": {"energy_mJ_per_m2": 210, "expansion_along_the_normal_ang": 0.069, "volume_for_each_site_ang3": 10.44}, "perfect_crystal_r2SCAN": {"space_group": "P6_3mc (186)", "unstrained_cell_to_which_the_indices_refer": {"a_ang": 3.107, "b_ang": 3.107, "c_ang": 4.979, "alpha": 90.0, "beta": 90.0, "gamma": 120.0}, "bulk_modulus_at_fixed_shape_and_sites_GPa": 211, "unstrained_gap_eV": 4.91}, "structures_r2SCAN": {"about": "The atoms are those nearest the guest, in Å from it, with z along the fault's normal.", "cell_ang": [[9.321, -5.382, 0.0], [0.0, 10.763, 0.0], [-1.554, -0.897, 24.964]], "at_a_height_of_-0.31_ang": ["Te 0.000 0.000 0.000", "Al 1.914 1.105 0.923", "Al 0.000 -2.210 0.923", "Al -1.914 1.105 0.923", "Al 0.000 0.000 -2.478", "N -1.628 -0.940 -2.469", "N 1.628 -0.940 -2.469", "N 0.000 1.880 -2.469", "N 1.611 2.778 0.163", "N 3.211 0.006 0.163", "N -1.600 -2.784 0.163", "N 1.600 -2.784 0.163", "N -3.211 0.006 0.163", "N -1.611 2.778 0.163", "N 1.610 0.929 2.764", "N 0.000 -1.859 2.763", "N -1.610 0.930 2.764"], "at_the_reference": ["Te 0.000 0.000 0.000", "Al -1.918 1.107 0.923", "Al 0.000 -2.214 0.923", "Al 1.918 1.107 0.923", "Al 0.000 0.000 -2.474", "N 1.626 0.939 -2.481", "N 0.000 -1.878 -2.481", "N -1.626 0.939 -2.481", "N 1.619 2.768 0.156", "N 3.207 0.018 0.156", "N -1.587 -2.786 0.155", "N 1.587 -2.786 0.155", "N -3.207 0.018 0.155", "N -1.619 2.768 0.155", "Al 0.000 0.000 3.243", "N -1.608 0.928 2.742", "N 0.000 -1.856 2.742", "N 1.608 0.928 2.742"]}, "run_times": ["r²SCAN relaxation of the perfect crystal, in the DFT code (4 atoms): 10 s on 8 vCPUs (AMD EPYC).", "r²SCAN relaxation of a fault, with single points of it and of the perfect crystal, in the DFT code, 2 runs (20 to 40 atoms): 39 to 118 s each on 16 vCPUs (AMD EPYC).", "a search of a guest's sites and forms on the learned potential PET-MAD (240 atoms): 322 s on 16 vCPUs (AMD EPYC).", "r²SCAN runs of the wide cell without a guest, in the DFT code, 2 runs (240 atoms): 16 to 79 s each on 16 vCPUs (AMD EPYC).", "r²SCAN relaxation and single point of a guest at one site, in the DFT code, 12 runs (240 atoms): 227 to 918 s each on 16 vCPUs (AMD EPYC, Intel Xeon).", "HSE06 single points on r²SCAN's structures, in the DFT code (240 atoms): 2,052 s on 32 vCPUs (AMD EPYC 9755).", "PBEsol search for the perfect crystal's volume, in the DFT code (4 atoms): 4 s on 8 vCPUs (AMD EPYC).", "PBEsol single points on r²SCAN's structures, in the DFT code, 3 runs (240 atoms): 93 to 152 s each on 16 vCPUs (Intel Xeon)."]}